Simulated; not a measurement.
{"material": "amorphous Si₆₀Sr₄₀ oxynitride with 37% N", "family": "silicate, aluminate and oxynitride glasses", "design": {"Al": 0, "Mg": 0, "Sr": 40, "La": 0, "Y": 0, "Sc": 0, "Ta": 0, "Ti": 0, "nitrogen": 37}, "nominal_atomic_percent": {"Si": 25.53, "Sr": 17.02, "O": 36.19, "N": 21.26}, "method": "One small cell of this glass, which a learned potential quenched from the melt. r²SCAN in the DFT code relaxed the atoms without spin, in a cell whose volume the potential had set, and HSE06 was run on the result. A gap lies between a cell's highest filled and lowest empty levels at Γ, so tail and defect states count. The formation energy is from the elements' crystals and O₂ and N₂ molecules, with no correction. The quench is many orders of magnitude faster than any real melt's, and the glass has no hydrogen or pores, so a deposited film may be denser or lighter. This composition may crystallise, unmix or lose nitrogen when it is really melted.", "check_against_measurements": "None of these values has been checked against measurements.", "atoms_in_the_cell": {"N": 18, "O": 29, "Si": 21, "Sr": 14}, "shows_crystalline_order": false, "formation_energy_ev_per_atom": -2.322, "r2scan_gap_ev": 2.987, "hse06_gap_ev": 3.833, "relaxation": {"converged": true, "steps": 7, "energy_change_ev": -0.186, "largest_force_left_ev_per_angstrom": 0.051}, "structure_from_the_learned_potential": {"cubic_cell_side_angstrom": 10.594, "positions_angstrom": {"N": [[2.79, 4.1, 5.416], [6.631, 0.802, 6.194], [4.593, 2.18, 6.194], [4.359, 10.427, 7.623], [9.649, 1.539, 6.29], [8.101, 2.743, 10.274], [6.021, 1.854, 8.724], [7.677, 5.587, 3.67], [5.845, 3.858, 4.975], [9.535, 1.916, 1.937], [5.417, 1.32, 3.498], [3.882, 8.397, 9.417], [1.681, 9.714, 8.175], [0.821, 9.359, 2.542], [0.828, 10.08, 5.315], [5.703, 9.242, 4.601], [9.863, 9.193, 7.023], [8.629, 6.786, 8.022]], "O": [[1.895, 7.738, 6.329], [7.184, 4.455, 8.408], [9.056, 7.332, 5.208], [3.292, 5.045, 10.364], [1.183, 5.358, 7.427], [8.512, 4.072, 5.865], [8.897, 0.063, 0.132], [6.679, 5.971, 6.266], [3.175, 10.234, 4.023], [1.359, 3.343, 1.958], [1.292, 1.29, 3.445], [5.431, 6.62, 0.356], [0.491, 7.634, 0.56], [5.866, 6.837, 8.46], [0.048, 1.888, 9.918], [6.578, 8.853, 10.067], [4.066, 4.764, 7.386], [4.799, 4.829, 2.079], [1.952, 3.034, 7.939], [2.141, 6.914, 2.785], [5.73, 3.929, 10.517], [8.499, 10.095, 4.842], [10.261, 3.223, 4.137], [4.982, 9.606, 2.095], [3.08, 0.412, 10.054], [10.164, 6.814, 2.93], [7.922, 8.023, 2.587], [7.306, 8.796, 6.727], [7.745, 2.225, 4.279]], "Si": [[5.397, 7.785, 9.737], [8.649, 6.971, 3.6], [7.145, 6.002, 7.856], [4.422, 3.847, 6.001], [4.709, 5.105, 0.495], [7.214, 4.902, 5.131], [9.818, 10.505, 5.807], [6.069, 2.005, 4.946], [6.935, 9.872, 5.518], [4.811, 10.302, 3.557], [2.402, 4.353, 7.103], [1.533, 10.254, 3.734], [8.755, 7.908, 6.755], [9.074, 2.664, 5.154], [0.866, 7.689, 2.188], [1.041, 9.031, 6.772], [0.285, 2.461, 2.762], [5.333, 1.164, 7.342], [9.305, 1.722, 0.271], [6.741, 3.196, 9.414], [3.265, 9.893, 8.801]], "Sr": [[8.626, 7.665, 0.129], [5.383, 7.255, 2.815], [8.036, 10.478, 2.534], [3.458, 3.171, 3.192], [4.485, 7.997, 6.614], [2.269, 1.254, 6.412], [2.271, 2.797, 10.282], [8.08, 0.19, 8.427], [7.278, 3.579, 2.145], [5.343, 0.292, 0.152], [1.036, 5.96, 4.821], [0.834, 10.15, 0.09], [1.922, 6.809, 9.319], [9.863, 3.686, 8.13]]}}, "structure_relaxed_by_dft": {"cubic_cell_side_angstrom": 10.594, "positions_angstrom": {"N": [[2.817, 4.193, 5.433], [6.614, 0.816, 6.188], [4.552, 2.155, 6.088], [4.267, 10.456, 7.579], [9.66, 1.527, 6.277], [8.054, 2.677, 10.25], [5.948, 1.862, 8.683], [7.685, 5.599, 3.668], [5.886, 3.855, 5.012], [9.536, 1.872, 1.914], [5.418, 1.337, 3.455], [3.915, 8.439, 9.409], [1.655, 9.657, 8.252], [0.855, 9.338, 2.55], [0.823, 10.033, 5.336], [5.703, 9.264, 4.591], [9.85, 9.201, 7.057], [8.612, 6.793, 8.039]], "O": [[1.899, 7.744, 6.35], [7.197, 4.461, 8.434], [9.033, 7.349, 5.223], [3.284, 5.054, 10.412], [1.232, 5.368, 7.516], [8.543, 4.051, 5.867], [8.901, 0.031, 0.1], [6.718, 5.966, 6.263], [3.182, 10.244, 4.057], [1.375, 3.271, 1.932], [1.288, 1.271, 3.479], [5.456, 6.622, 0.332], [0.52, 7.612, 0.591], [5.847, 6.83, 8.427], [0.016, 1.911, 9.902], [6.601, 8.846, 10.018], [4.082, 4.616, 7.474], [4.851, 4.846, 2.085], [1.909, 2.999, 7.883], [2.157, 6.886, 2.822], [5.709, 3.916, 10.514], [8.505, 10.075, 4.855], [10.261, 3.195, 4.113], [4.946, 9.616, 2.097], [3.078, 0.435, 10.059], [10.174, 6.81, 2.955], [7.937, 8.035, 2.584], [7.287, 8.811, 6.736], [7.752, 2.21, 4.257]], "Si": [[5.411, 7.783, 9.709], [8.664, 6.983, 3.603], [7.139, 5.993, 7.858], [4.438, 3.841, 6.016], [4.719, 5.114, 0.499], [7.254, 4.9, 5.131], [9.826, 10.487, 5.809], [6.059, 2.018, 4.933], [6.937, 9.884, 5.52], [4.794, 10.321, 3.548], [2.414, 4.348, 7.128], [1.542, 10.235, 3.752], [8.731, 7.918, 6.773], [9.078, 2.645, 5.132], [0.895, 7.673, 2.221], [1.041, 9.02, 6.821], [0.281, 2.419, 2.751], [5.271, 1.17, 7.292], [9.292, 1.696, 0.255], [6.695, 3.178, 9.392], [3.243, 9.918, 8.808]], "Sr": [[8.681, 7.816, 0.115], [5.409, 7.282, 2.789], [8.023, 10.496, 2.559], [3.416, 3.244, 3.204], [4.454, 8.074, 6.594], [2.251, 1.271, 6.33], [2.292, 2.798, 10.223], [8.067, 0.27, 8.386], [7.219, 3.563, 2.147], [5.341, 0.24, 0.135], [1.046, 5.989, 4.846], [0.865, 10.172, 0.155], [1.966, 6.857, 9.36], [9.915, 3.642, 8.129]]}}, "run_times": ["a learned potential's quench at 7 K/ps in LAMMPS, 4 melts to a run, 4 runs (397 to 404 atoms): 2,644 to 3,862 s each on 4 vCPUs (AMD EPYC, Intel Xeon).", "a learned potential's quench of 6 small cells in LAMMPS (82 atoms): 205 s on 4 vCPUs (AMD EPYC).", "r²SCAN relaxation, 6 runs (78 to 82 atoms): 17 to 93 s each on 16 vCPUs (AMD EPYC, Intel Xeon).", "r²SCAN single point, 6 runs (78 to 82 atoms): 7 to 28 s each on 16 vCPUs (AMD EPYC, Intel Xeon).", "HSE06 single point, 6 runs (78 to 82 atoms): 12 to 22 s each on 16 vCPUs (AMD EPYC, Intel Xeon)."]}